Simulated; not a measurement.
{"material": "Fm-3m TaN(100) on P-4m2 Ga₂AsP(100) [zincblende (110)]", "family": "metals on semiconductors and insulators", "design": {"substrate": "Ga2AsP", "film": "TaN Fm-3m", "fit": 1}, "method": "One abrupt interface between two stoichiometric slabs in vacuum, at 0 K, with the film strained to the substrate. Indices are on the axes of each space group's standard setting. Each crystal was relaxed beforehand in r²SCAN+rVV10 in VASP. The learned potential PET-MAD ranked its faces and endings, and with D3 chose the arrangement, and but for magnetic metals and some other magnets set the film's thinning and inner displacements and each slab's far face, which DFT holds as they are. r²SCAN+rVV10 in our DFT code (PAW, 480 eV, dipole correction) relaxed up to 6 Å on each side of the interface, and the same atoms of each slab alone, for up to three pairs of endings. The values are those of the pair with the highest work of separation less the cost of its two cuts, which is the potential's less what the bare slabs gain in DFT. Band edges are those of the unstrained bulk crystals in HSE06, plus any spin–orbit shift from r²SCAN in VASP, lined up by the atoms' potentials in each slab's middle, and followed to the interface along any field there.", "check_against_measurements": {"summary": "The barriers were compared with published measurements on 249 pairs, whatever face was measured and with a pair's two barriers related by its measured gap, and were 0.45 eV off for electrons and 0.53 for holes (root mean square), with the largest misses on wide gaps. Their differences between two substrates under one metal beat predicting none, though for electrons only narrowly without the gaps of over 5 eV, but those between two metals on one substrate didn't: they were 0.44 eV off against 0.38, though 70% of those measured at 0.2 eV or more had the right sign. The works were compared with those of 62 pairs, mostly from liquid drops on ceramics or glass and then raised by 28% (the median by which the solid metals' calculated surface energies exceed their liquids' measured surface tensions), and were 0.76 J/m² too high on average, most of all on nitrides, SiC and diamond, and their differences were worse than predicting none (1.04 against 0.54 J/m²). The dipole is unchecked. Where two metals' barriers were calculated to differ by 0.65 eV or more, the measured difference was typically a third of that, so a ranking of metals is the calculation's, and may not hold in real contacts. The 25 electron barriers that were calculated at 0.6 eV or less, with 1.5 eV or more for holes, were 0.5 eV too low on average. About a fifth of the library was added after this comparison: most of its magnets, ordered alloys and semimetals, every crystal of over 24 atoms, and those with Pr, Nd or a noble gas. Eleven electron barriers with those metals, seven of them Cr's, were then 0.77 eV off, or 0.43 without Cr on BN, which was 2.2 eV too low. Three more were stopped unfinished.", "properties": {"electron barrier": {"bar": "missed, with an error in a change of substrate of 0.63 eV, against a bar of 0.40 and 1.31 for predicting no change", "least_change_taken_as_resolved": "0.65 eV"}, "hole barrier": {"bar": "missed, with an error in a change of substrate of 0.80 eV, against a bar of 0.40 and 1.71 for predicting no change", "least_change_taken_as_resolved": "0.8 eV"}}, "failed": {"a barrier's change between two metals on one substrate": "an error of 0.44 eV, against a bar of 0.40 and 0.38 for predicting no change", "work of separation": "an error in a change of 1.04 J/m², against a bar of 0.45 and 0.54 for predicting no change"}}, "known_limit": "Against measurements of liquid metals on crystals with a gap, this method's works of separation did worse than predicting no change. They are those of ideal, clean faces, and can be many times the measured ones, above all on diamond, SiC and nitrides.", "warnings": ["Under this face, Ga₂AsP's ordered cell has planes with unlike shares of As and P, where a random alloy's are alike. So its bare levels and the values belong to this ordering and ending, and needn't be the alloy's.", "Ga₂AsP is a small ordered cell, which stands for a crystal whose mixed atoms are usually disordered. Its gap and band edges may differ from a random one's by a few tenths of an eV.", "Nothing tests how far the two crystals would react in time, or whether this interface could be grown. Other faces, endings or oxygen contents can give very different values."], "substrate": {"formula": "Ga2AsP", "space_group": "P-4m2", "lattice_lengths_A": [3.912, 3.912, 5.561], "face": "(100)", "cells_in_the_ending": 1, "outer_planes_before_relaxing": "GaP, GaAs at 2.0 Å", "on_the_relaxed_bare_face": "each element's outermost atom lies at a depth of 0.0 Å for P, 0.5 Å for Ga and 2.1 Å for As", "hse06_gap_eV": 1.76, "r2scan_rvv10_gap_without_spin_orbit_coupling_eV": 1.45, "spin_orbit_coupling_included": true, "bare_ionisation_energy_eV": 5.4, "bare_electron_affinity_eV": 3.64}, "film": {"formula": "TaN", "space_group": "Fm-3m", "lattice_lengths_A": [4.389, 4.389, 4.389], "face": "(100)", "cells_in_the_ending": 1, "outer_planes_before_relaxing": "TaN, TaN at 2.2 Å", "on_the_relaxed_bare_face": "each element's outermost atom lies at a depth of 0.0 Å for N and 0.4 Å for Ta", "note": "The lattice lengths are the unstrained crystal's, and the bare levels the strained film's.", "bare_work_function_eV": 3.1}, "fit": "9 cells of TaN(100) on 4 of Ga₂AsP(100), with [01-2] along [021], in 87.0 Å² and 204 atoms; the film is strained by +3.1% and −2.6% in the plane and +0.2% along its normal", "values": {"electron_barrier_eV": 1.38, "hole_barrier_eV": 0.38, "work_of_separation_J_per_m2": 1.49, "shortest_distance_across_A": 2.5, "interface_dipole_eV": -1.92}, "standard_errors": {}, "definitions": {"electron_barrier_eV": "The substrate's conduction edge less the Fermi level.", "hole_barrier_eV": "The Fermi level less the substrate's valence edge.", "work_of_separation_J_per_m2": "The energy to part the interface into two relaxed slabs, with the film still strained.", "shortest_distance_across_A": "The shortest distance between an atom of the substrate and one of the film.", "interface_dipole_eV": "How far joining raises the film's levels against the substrate's, from where a common vacuum level puts them."}, "search": ["the learned potential PET-MAD, with D3's dispersion, relaxed 32 placings of 2 pairs of endings, and has a work of separation of 1.32 J/m² for this one", "Ga₂AsP ends, before relaxing and in one cell of its face, in GaP, GaAs at 2.0 Å", "TaN ends, before relaxing and in one cell of its face, in TaN, TaN at 2.2 Å", "Ga₂AsP's indices are on its ordered cell's axes, and its (100) is the (110) face of its parent zincblende"], "other_endings": ["in the same DFT with Ga₂AsP ending in GaAs, GaP at 2.0 Å, which ranks 0.12 J/m² behind: electron barrier 1.48 eV, hole barrier 0.28 eV, dipole −2.00 eV and work of separation 1.37 J/m², with a bare ionisation energy of 5.38 eV for Ga₂AsP and Ta–As nearest across (its joined cell's furthest atom, of Ga, moved 0.56 Å)"], "bonding": "shortest distance across 2.50 Å (Ta–P, the film's atom first); contacts within 1.17 times their covalent radii and 0.7 Å of both atoms' shortest: Ta–P 5.7 per nm² at 2.50–2.84 Å, Ta–Ga 5.7 per nm² at 2.65–3.16 Å", "structure": {"cell_A": [[7.824, 5.561, 0.0], [-7.824, 5.561, 0.0], [0.0, 0.0, 50.4]], "symbols": "Ga As Ga P Ga As Ga P Ga As Ga P Ga As Ga P Ga As Ga P Ga As Ga P Ga As Ga P Ga As Ga P Ga As Ga P Ga As Ga P Ga As Ga P Ga As Ga P Ga As Ga P Ga As Ga P Ga As Ga P Ga As Ga P Ga As Ga P Ga As Ga P Ga As Ga P Ga As Ga P Ga As Ga P Ga As Ga P Ga As Ga P Ga As Ga P Ta N Ta N Ta N Ta N Ta N Ta N Ta N Ta N Ta N Ta N Ta N Ta N Ta N Ta N Ta N Ta N Ta N Ta N Ta N Ta N Ta N Ta N Ta N Ta N Ta N Ta N Ta N Ta N Ta N Ta N Ta N Ta N Ta N Ta N Ta N Ta N Ta N Ta N Ta N Ta N Ta N Ta N Ta N Ta N Ta N Ta N Ta N Ta N Ta N Ta N Ta N Ta N Ta N Ta N", "substrate_atoms": 96, "positions_from_the_learned_potential_A": [[5.87, 4.55, 8.14], [-3.91, 5.73, 7.4], [-3.91, 7.0, 9.53], [-1.95, 8.34, 9.67], [-1.95, 9.71, 11.62], [-3.91, 5.6, 11.57], [-3.91, 7.0, 13.55], [-1.96, 8.34, 13.55], [-1.96, 9.68, 15.51], [-3.91, 5.56, 15.51], [-3.91, 7.0, 17.46], [-1.96, 8.34, 17.46], [-1.96, 9.68, 19.42], [-3.91, 5.56, 19.42], [-3.91, 7.0, 21.37], [-1.96, 8.34, 21.37], [-1.96, 9.68, 23.33], [-3.91, 5.56, 23.33], [-3.91, 7.02, 25.26], [-1.96, 8.34, 25.28], [-1.96, 9.68, 27.24], [-3.9, 5.56, 27.16], [-3.9, 6.88, 29.15], [-1.98, 8.33, 29.14], [1.96, 4.55, 8.14], [0.0, 0.17, 7.4], [0.01, 1.43, 9.53], [1.96, 2.78, 9.67], [1.96, 4.15, 11.62], [0.0, 0.04, 11.57], [0.0, 1.44, 13.55], [1.96, 2.78, 13.55], [1.96, 4.12, 15.51], [0.0, 0.0, 15.51], [0.0, 1.44, 17.46], [1.96, 2.78, 17.46], [1.96, 4.12, 19.42], [0.0, 0.0, 19.42], [0.0, 1.44, 21.37], [1.96, 2.78, 21.37], [1.96, 4.12, 23.33], [0.0, 0.0, 23.33], [0.01, 1.48, 25.26], [1.96, 2.81, 25.31], [1.92, 4.08, 27.36], [7.79, 5.54, 27.13], [-0.08, 1.14, 29.22], [1.87, 2.56, 29.15], [-5.87, 4.55, 8.14], [0.0, 5.73, 7.4], [0.01, 7.0, 9.53], [1.96, 8.34, 9.67], [1.96, 9.71, 11.62], [0.0, 5.6, 11.57], [-0.0, 7.0, 13.55], [1.96, 8.34, 13.55], [1.96, 9.68, 15.51], [-0.0, 5.56, 15.51], [-0.0, 7.0, 17.46], [1.96, 8.34, 17.46], [1.96, 9.68, 19.42], [-0.0, 5.56, 19.42], [-0.0, 7.0, 21.37], [1.96, 8.34, 21.37], [1.96, 9.68, 23.33], [-0.0, 5.56, 23.33], [-0.0, 6.98, 25.3], [1.95, 8.32, 25.26], [-5.88, 4.2, 27.14], [0.01, 5.56, 27.29], [0.08, 7.13, 29.12], [2.01, 8.59, 29.14], [-1.96, 4.55, 8.14], [3.91, 5.73, 7.4], [3.92, 7.0, 9.53], [-1.95, 2.78, 9.67], [-1.95, 4.15, 11.62], [3.92, 5.6, 11.57], [3.91, 7.0, 13.55], [-1.96, 2.78, 13.55], [-1.96, 4.12, 15.51], [3.91, 5.56, 15.51], [3.91, 7.0, 17.46], [-1.96, 2.78, 17.46], [-1.96, 4.12, 19.42], [3.91, 5.56, 19.42], [3.91, 7.0, 21.37], [-1.96, 2.78, 21.37], [-1.96, 4.12, 23.33], [3.91, 5.56, 23.33], [3.9, 6.97, 25.32], [-1.96, 2.77, 25.29], [-1.97, 4.15, 27.23], [3.9, 5.56, 27.33], [3.95, 7.3, 29.01], [-1.77, 2.9, 29.27], [-0.1, 9.16, 42.64], [2.08, 9.47, 43.0], [2.18, 9.39, 40.72], [0.02, 9.08, 40.47], [-0.05, 9.13, 38.27], [2.11, 9.45, 38.46], [2.33, 9.35, 36.27], [0.16, 8.96, 36.01], [0.13, 9.03, 33.79], [2.34, 9.31, 34.02], [2.2, 9.21, 31.7], [0.08, 9.0, 31.59], [-1.84, 6.69, 42.64], [0.34, 7.0, 43.0], [0.44, 6.92, 40.72], [-1.72, 6.61, 40.47], [-1.79, 6.66, 38.27], [0.37, 6.97, 38.46], [0.47, 6.77, 36.27], [-1.71, 6.56, 36.03], [-1.69, 6.46, 33.81], [0.43, 6.87, 34.06], [0.49, 6.76, 31.77], [-1.66, 6.5, 31.66], [-3.57, 4.22, 42.64], [-1.4, 4.52, 43.0], [-1.29, 4.45, 40.72], [-3.46, 4.13, 40.47], [-3.53, 4.19, 38.27], [-1.36, 4.5, 38.46], [-1.14, 4.42, 36.27], [-3.29, 4.01, 36.02], [-3.32, 4.1, 33.8], [-1.12, 4.34, 34.02], [-1.3, 4.24, 31.75], [-3.49, 4.08, 31.6], [5.12, 5.45, 42.64], [7.29, 5.76, 43.0], [7.4, 5.68, 40.72], [5.23, 5.37, 40.47], [5.16, 5.42, 38.27], [7.33, 5.74, 38.46], [7.51, 5.57, 36.28], [5.37, 5.29, 35.99], [5.37, 5.34, 33.77], [7.51, 5.6, 34.04], [7.54, 5.63, 31.76], [5.35, 5.34, 31.53], [3.38, 2.98, 42.64], [-2.27, 8.85, 43.0], [-2.16, 8.77, 40.72], [3.49, 2.9, 40.47], [3.42, 2.95, 38.27], [-2.23, 8.83, 38.46], [-2.04, 8.73, 36.26], [3.59, 2.8, 36.03], [3.53, 2.79, 33.82], [-2.07, 8.68, 34.0], [-2.03, 8.8, 31.67], [3.69, 2.86, 31.64], [-6.18, 6.07, 42.64], [-4.01, 6.38, 43.0], [-3.9, 6.3, 40.72], [-6.07, 5.99, 40.47], [-6.14, 6.04, 38.27], [-3.97, 6.36, 38.46], [-3.85, 6.15, 36.28], [-6.0, 5.91, 36.01], [-5.98, 5.91, 33.79], [-3.85, 6.23, 34.06], [-3.81, 6.2, 31.78], [-5.95, 5.91, 31.63], [2.51, 7.31, 42.64], [4.69, 7.61, 43.0], [4.79, 7.54, 40.72], [2.62, 7.22, 40.47], [2.56, 7.28, 38.27], [4.72, 7.59, 38.46], [4.82, 7.41, 36.27], [2.62, 7.15, 36.02], [2.6, 7.12, 33.82], [4.75, 7.48, 34.01], [4.95, 7.5, 31.7], [2.71, 7.11, 31.65], [0.77, 4.84, 42.64], [2.95, 5.14, 43.0], [3.05, 5.07, 40.72], [0.88, 4.75, 40.47], [0.82, 4.8, 38.27], [2.98, 5.12, 38.46], [3.21, 5.01, 36.27], [1.06, 4.64, 36.02], [1.02, 4.73, 33.8], [3.21, 4.97, 34.03], [3.19, 5.02, 31.85], [0.94, 4.7, 31.59], [-0.97, 2.36, 42.64], [1.21, 2.67, 43.0], [1.31, 2.59, 40.72], [-0.85, 2.28, 40.47], [-0.92, 2.33, 38.27], [1.24, 2.65, 38.46], [1.39, 2.49, 36.26], [-0.82, 2.2, 36.05], [-0.88, 2.16, 33.85], [1.32, 2.52, 34.03], [1.56, 2.67, 31.7], [-0.6, 2.2, 31.76]], "relaxed_positions_A": [[5.87, 4.55, 8.14], [-3.91, 5.73, 7.4], [-3.91, 7.0, 9.53], [-1.95, 8.34, 9.67], [-1.95, 9.71, 11.62], [-3.91, 5.6, 11.57], [-3.91, 7.0, 13.55], [-1.96, 8.34, 13.55], [-1.96, 9.68, 15.51], [-3.91, 5.56, 15.51], [-3.91, 7.0, 17.46], [-1.96, 8.34, 17.46], [-1.96, 9.68, 19.42], [-3.91, 5.56, 19.42], [-3.91, 7.0, 21.37], [-1.96, 8.34, 21.37], [-1.96, 9.68, 23.33], [-3.91, 5.56, 23.33], [-3.89, 7.02, 25.27], [-1.96, 8.36, 25.29], [-1.94, 9.68, 27.26], [-3.89, 5.56, 27.18], [-3.86, 6.83, 29.23], [-1.99, 8.34, 29.17], [1.96, 4.55, 8.14], [0.0, 0.17, 7.4], [0.01, 1.43, 9.53], [1.96, 2.78, 9.67], [1.96, 4.15, 11.62], [0.0, 0.04, 11.57], [0.0, 1.44, 13.55], [1.96, 2.78, 13.55], [1.96, 4.12, 15.51], [0.0, 0.0, 15.51], [0.0, 1.44, 17.46], [1.96, 2.78, 17.46], [1.96, 4.12, 19.42], [0.0, 0.0, 19.42], [0.0, 1.44, 21.37], [1.96, 2.78, 21.37], [1.96, 4.12, 23.33], [0.0, 0.0, 23.33], [0.01, 1.47, 25.27], [1.97, 2.81, 25.31], [1.91, 4.09, 27.33], [7.81, 5.56, 27.17], [-0.05, 1.08, 29.32], [1.93, 2.58, 29.16], [-5.87, 4.55, 8.14], [0.0, 5.73, 7.4], [0.01, 7.0, 9.53], [1.96, 8.34, 9.67], [1.96, 9.71, 11.62], [0.0, 5.6, 11.57], [0.0, 7.0, 13.55], [1.96, 8.34, 13.55], [1.96, 9.68, 15.51], [0.0, 5.56, 15.51], [0.0, 7.0, 17.46], [1.96, 8.34, 17.46], [1.96, 9.68, 19.42], [0.0, 5.56, 19.42], [0.0, 7.0, 21.37], [1.96, 8.34, 21.37], [1.96, 9.68, 23.33], [0.0, 5.56, 23.33], [-0.02, 6.99, 25.29], [1.94, 8.33, 25.27], [-5.86, 4.21, 27.14], [-0.01, 5.55, 27.26], [0.05, 7.06, 29.15], [1.95, 8.57, 29.13], [-1.96, 4.55, 8.14], [3.91, 5.73, 7.4], [3.92, 7.0, 9.53], [-1.95, 2.78, 9.67], [-1.95, 4.15, 11.62], [3.92, 5.6, 11.57], [3.91, 7.0, 13.55], [-1.96, 2.78, 13.55], [-1.96, 4.12, 15.51], [3.91, 5.56, 15.51], [3.91, 7.0, 17.46], [-1.96, 2.78, 17.46], [-1.96, 4.12, 19.42], [3.91, 5.56, 19.42], [3.91, 7.0, 21.37], [-1.96, 2.78, 21.37], [-1.96, 4.12, 23.33], [3.91, 5.56, 23.33], [3.9, 6.98, 25.3], [-1.96, 2.76, 25.29], [-1.97, 4.12, 27.22], [3.91, 5.55, 27.33], [3.9, 7.39, 28.9], [-1.78, 2.84, 29.33], [-0.18, 9.12, 42.64], [1.99, 9.43, 43.0], [2.1, 9.35, 40.72], [-0.07, 9.04, 40.48], [-0.14, 9.09, 38.27], [2.03, 9.4, 38.47], [2.37, 9.19, 36.28], [0.21, 8.84, 36.05], [0.04, 8.91, 33.84], [2.25, 9.28, 34.02], [2.18, 9.08, 31.72], [0.13, 8.81, 31.63], [-1.92, 6.65, 42.64], [0.25, 6.95, 43.0], [0.36, 6.88, 40.72], [-1.81, 6.56, 40.48], [-1.88, 6.62, 38.27], [0.29, 6.93, 38.47], [0.63, 6.7, 36.32], [-1.56, 6.4, 36.07], [-1.59, 6.5, 33.86], [0.53, 6.78, 34.09], [0.41, 6.56, 31.73], [-1.69, 6.39, 31.67], [-3.66, 4.18, 42.64], [-1.48, 4.48, 43.0], [-1.38, 4.41, 40.72], [-3.55, 4.09, 40.48], [-3.62, 4.14, 38.27], [-1.45, 4.46, 38.47], [-1.15, 4.24, 36.28], [-3.29, 3.91, 36.01], [-3.38, 3.94, 33.76], [-1.18, 4.24, 33.98], [-1.4, 4.14, 31.66], [-3.56, 4.0, 31.52], [5.03, 5.41, 42.64], [7.21, 5.72, 43.0], [7.31, 5.64, 40.72], [5.15, 5.33, 40.48], [5.08, 5.38, 38.27], [7.24, 5.7, 38.47], [7.53, 5.42, 36.3], [5.33, 5.15, 36.08], [5.41, 5.26, 33.87], [7.63, 5.48, 34.05], [7.47, 5.45, 31.83], [5.21, 5.27, 31.72], [3.3, 2.94, 42.64], [-2.35, 8.81, 43.0], [-2.25, 8.73, 40.72], [3.41, 2.86, 40.48], [3.34, 2.91, 38.27], [-2.32, 8.79, 38.47], [-1.97, 8.58, 36.28], [3.69, 2.67, 36.15], [3.49, 2.62, 34.01], [-2.15, 8.62, 34.04], [-1.97, 8.74, 31.72], [3.63, 2.72, 31.92], [-6.27, 6.03, 42.64], [-4.09, 6.34, 43.0], [-3.99, 6.26, 40.72], [-6.16, 5.95, 40.48], [-6.22, 6.0, 38.27], [-4.06, 6.31, 38.47], [-3.72, 6.04, 36.32], [-5.94, 5.79, 36.12], [-5.9, 5.96, 33.93], [-3.72, 6.09, 34.06], [-3.79, 6.04, 31.81], [-5.96, 5.79, 31.84], [2.43, 7.26, 42.64], [4.6, 7.57, 43.0], [4.71, 7.5, 40.72], [2.54, 7.18, 40.48], [2.47, 7.23, 38.27], [4.64, 7.55, 38.47], [4.94, 7.33, 36.28], [2.78, 7.02, 36.04], [2.61, 7.08, 33.81], [4.76, 7.35, 34.01], [4.88, 7.5, 31.76], [2.68, 6.98, 31.59], [0.69, 4.79, 42.64], [2.86, 5.1, 43.0], [2.97, 5.02, 40.72], [0.8, 4.71, 40.48], [0.73, 4.76, 38.27], [2.9, 5.08, 38.47], [3.15, 4.85, 36.26], [1.0, 4.57, 36.0], [0.96, 4.63, 33.75], [3.21, 4.87, 33.99], [3.03, 4.87, 31.88], [0.8, 4.59, 31.48], [-1.05, 2.32, 42.64], [1.12, 2.63, 43.0], [1.23, 2.55, 40.72], [-0.94, 2.24, 40.48], [-1.01, 2.29, 38.27], [1.16, 2.61, 38.47], [1.49, 2.44, 36.24], [-0.68, 2.07, 36.12], [-0.9, 1.98, 33.97], [1.3, 2.48, 33.97], [1.46, 2.63, 31.62], [-0.69, 2.1, 31.92]], "largest_force_eV_per_A": 0.061}, "run_times": ["structure search with the learned potential PET-MAD and D3 (204 atoms): 432 s on 16 vCPUs (AMD EPYC).", "r²SCAN+rVV10 potentials and edges of a bulk crystal in our DFT code (4 atoms): 7 s on 16 vCPUs (Intel Xeon).", "HSE06 band edges of a bulk crystal in our DFT code (4 atoms): 6 s on 16 vCPUs (AMD EPYC).", "r²SCAN+rVV10 relaxation of a slab in our DFT code, 7 runs (96 to 204 atoms): 70 to 3,106 s each on 16 vCPUs (Intel Xeon).", "r²SCAN+rVV10 single point of a slab in our DFT code, 2 runs (204 atoms): 368 to 498 s each on 60 vCPUs (AMD EPYC, Intel Xeon).", "r²SCAN+rVV10 single point of a slab in our DFT code, 3 runs (96 to 108 atoms): 149 to 416 s each on 16 vCPUs (Intel Xeon)."]}